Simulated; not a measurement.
{"formula": "Sr4Y3F17", "space_group": "P1", "property": "orbital make-up of the electronic states", "method": {"name": "r²SCAN, with Löwdin's projections of the states", "program": "our DFT code", "known_error": "In our tests on 61 crystals, our DFT code and VASP agreed within 0.05 eV on a centre and 1 point on a share nine times in ten, but another choice of orbitals often changes a share by 10 to 60% of itself, and typically moves a centre by 0.1 eV, or by 0.3 for an early metal's d and 0.7 for a metal's p."}, "notes": ["Our DFT code projects the states on free atoms' orbitals, made orthogonal by Löwdin's method, and our own script averages over energy, so counts and shares are approximate.", "A shell's centre is the mean energy of the middle 80% of its filled states, over all its element's atoms, and its marks are the means around their 10% and 90% points. Its count includes its share of the bonds, so a formally empty shell has one too.", "What a shell has below the lowest energy that is counted, as in the 2s bands of N, O and F, is left out, so its count can be short.", "Energies are from the valence-band top, and states are counted down to −12 eV. A shell may have gaps between its marks, so its centre is a mean and needn't be a level. Weight in a distant band can pull a mark far out, and the centre too.", "The shares of the highest filled and the lowest empty state are means over any states that are degenerate with them. Those within 0.3 eV can differ, since a flatter band nearby can outweigh that state.", "The rest of the states lies in shells that aren't named, such as most elements' outer s, or in no orbital, as between the atoms. At the lowest empty state it is so large that the named shells are a poor description. Most metals' empty p shells aren't projected on, so their neighbours' counts and shares take in part of that weight.", "The empty d shell of Sr is projected on for the shares, and not for the counts.", "The d shells of Sr and Y are wide enough to take in part of the neighbours' states, so their weight in the filled states can be too high.", "The remaining notes are on the crystal's structure and ground state.", "The gap of a halide in r²SCAN is typically 25 to 35% too narrow, by our tests."], "values": {"filled_shells": {"Y 4d": {"electrons_per_atom": 0.9, "centre_eV": -2.97, "lower_mark_eV": -3.6, "upper_mark_eV": -1.8}, "F 2p": {"electrons_per_atom": 5.7, "centre_eV": -2.0, "lower_mark_eV": -3.2, "upper_mark_eV": -1.0}}, "shares_within_0.3_eV_of_the_valence_band_top_percent": {"F 2p": 96, "Sr 4d": 2, "Y 4d": 1, "the rest": 1}, "shares_within_0.3_eV_of_the_conduction_band_bottom_percent": {"Y 4d": 68, "F 2p": 7, "Sr 4d": 2, "the rest": 24}, "shares_of_the_highest_filled_state_percent": {"F 2p": 96, "Sr 4d": 2, "the rest": 1}, "shares_of_the_lowest_empty_state_percent": {"Y 4d": 48, "F 2p": 4, "Sr 4d": 2, "the rest": 46}}, "structure": {"cell": {"a": 8.978, "b": 8.976, "c": 9.016, "alpha": 73.23, "beta": 72.82, "gamma": 73.05}, "sites": [["Sr", "1a", 0, 0, 0], ["Sr", "1a", 0.0421, 0.6352, 0.7751], ["Sr", "1a", 0.1974, 0.9481, 0.3508], ["Sr", "1a", 0.2472, 0.5878, 0.1515], ["Sr", "1a", 0.3493, 0.2048, 0.9389], ["Sr", "1a", 0.4107, 0.8445, 0.7319], ["Sr", "1a", 0.5708, 0.1627, 0.3035], ["Sr", "1a", 0.6096, 0.7957, 0.094], ["Y", "1a", 0.1482, 0.2884, 0.574], ["Y", "1a", 0.4803, 0.5147, 0.4988], ["Y", "1a", 0.6879, 0.4384, 0.883], ["Y", "1a", 0.7679, 0.0571, 0.6521], ["Y", "1a", 0.8336, 0.7247, 0.4271], ["Y", "1a", 0.9097, 0.3739, 0.2107], ["F", "1a", 0.0464, 0.818, 0.2578], ["F", "1a", 0.0543, 0.5539, 0.4942], ["F", "1a", 0.088, 0.1583, 0.1309], ["F", "1a", 0.1083, 0.3138, 0.3345], ["F", "1a", 0.1329, 0.4438, 0.0145], ["F", "1a", 0.1679, 0.7595, 0.9035], ["F", "1a", 0.2192, 0.1092, 0.7864], ["F", "1a", 0.267, 0.4113, 0.688], ["F", "1a", 0.2809, 0.7298, 0.5865], ["F", "1a", 0.2965, 0.9083, 0.0437], ["F", "1a", 0.3277, 0.07, 0.4939], ["F", "1a", 0.3522, 0.3875, 0.3921], ["F", "1a", 0.3783, 0.6889, 0.2955], ["F", "1a", 0.4411, 0.0403, 0.1788], ["F", "1a", 0.4712, 0.3531, 0.0613], ["F", "1a", 0.504, 0.5179, 0.7362], ["F", "1a", 0.5087, 0.6479, 0.9654], ["F", "1a", 0.5591, 0.2464, 0.5791], ["F", "1a", 0.5566, 0.979, 0.8313], ["F", "1a", 0.5845, 0.7324, 0.4179], ["F", "1a", 0.6387, 0.4515, 0.2693], ["F", "1a", 0.6549, 0.9412, 0.5279], ["F", "1a", 0.6966, 0.21, 0.8292], ["F", "1a", 0.7531, 0.6521, 0.6962], ["F", "1a", 0.7804, 0.4611, 0.4783], ["F", "1a", 0.7592, 0.9262, 0.2084], ["F", "1a", 0.795, 0.2515, 0.0802], ["F", "1a", 0.8162, 0.5517, 0.9931], ["F", "1a", 0.8422, 0.1568, 0.3865], ["F", "1a", 0.8519, 0.8825, 0.8693], ["F", "1a", 0.9158, 0.6215, 0.2082], ["F", "1a", 0.9506, 0.8528, 0.553], ["F", "1a", 0.9543, 0.3621, 0.7789], ["F", "1a", 1.0025, 0.1087, 0.626]], "relaxed_in": "r²SCAN", "starting_structure": "a guess, made by putting other elements into another crystal's structure, and relaxing or resizing it with learned potentials"}, "ground_state": {"method": "r²SCAN", "program": "our DFT code", "energy_above_hull_meV_per_atom": 0, "magnetic_order": "none"}, "run_times": {"this_property": ["Our DFT code, r²SCAN single point with density of states, 2 runs (48 atoms, 3×3×3 k-mesh, 7×7×7 k-mesh for the density of states): 12 min each on 16 vCPUs (AMD EPYC).", "Of these, the runs added for the analysis of the shells (methods run: r²SCAN) used 3.3 vCPU-hours.", "Of these, the runs added for the analysis of the band edges (methods run: r²SCAN) used 3.1 vCPU-hours.", "A calculation may also rest on runs that weren't added for it."]}}